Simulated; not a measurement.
{"formula": "La3OsO8", "space_group": "P-1", "property": "altermagnetism and spin splitting", "method": {"name": "r²SCAN", "program": "dft", "known_error": "Its classing of a given order agreed with a second analysis for all 137 antiferromagnets in our tests, so it is as sure as the calculated order and structure."}, "notes": ["These values belong to the calculated collinear order, which may well not be the real one, and another order would have others.", "The values leave out spin–orbit coupling.", "The remaining notes are on the crystal's structure and ground state.", "The magnetic orders were compared without spin–orbit coupling, which is strong on Os, and can change which is lowest.", "r²SCAN can choose the wrong magnetic order, or give one to a crystal that really has none."], "caution": "The crystal's structure or ground state is in some doubt; see the notes after the results.", "structure": {"cell": {"a": 6.232, "b": 7.548, "c": 7.618, "alpha": 110.39, "beta": 90.19, "gamma": 93.17}, "sites": [["La", "2i", 0.2017, 0.106, 0.3384], ["La", "2i", 0.2725, 0.609, 0.3975], ["La", "2i", 0.2725, 0.6542, 0.8933], ["Os", "2i", 0.2594, 0.1784, 0.8203], ["O", "2i", 0.0076, 0.6473, 0.6713], ["O", "2i", 0.0292, 0.7587, 0.1829], ["O", "2i", 0.1997, 0.9666, 0.5916], ["O", "2i", 0.2275, 0.0257, 0.9547], ["O", "2i", 0.307, 0.3275, 0.6642], ["O", "2i", 0.3128, 0.4002, 0.0327], ["O", "2i", 0.4397, 0.8443, 0.2058], ["O", "2i", 0.49, 0.323, 0.3357]], "relaxed_in": "r²SCAN", "starting_structure": "a guess, made by putting other elements into another crystal's structure, and relaxing or resizing it with learned potentials"}, "values": {"is_altermagnet": false, "largest_spin_moment_within_a_sphere_μB": 0.36}, "ground_state": {"method": "r²SCAN", "program": "dft", "energy_above_hull_meV_per_atom": 0, "magnetic_order": "antiferromagnetic"}, "notes_on_the_results": {"notes": ["In the calculated order, spins are opposed in all of the Os–Os pairs at 5.40 Å and in all at 5.42 Å. The real crystal's pattern can be another.", "It isn't an altermagnet, since an inversion takes one spin's atoms to the other's, which makes the two spins' bands the same at every k-point. None of the orders that were searched is one.", "The remaining notes are on the crystal's structure and ground state.", "Learned potentials relaxed some other structures of this formula and put them higher, and DFT didn't calculate them, so one may still be lower.", "Without a U, the gap in r²SCAN of a compound with moments on an open d shell can be several times too narrow."]}}